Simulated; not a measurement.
{"material": "Fddd TiSi₂(001) on I4₁/amd BaCu₂O₂(001)", "family": "metals on semiconductors and insulators", "design": {"substrate": "BaCu2O2", "film": "TiSi2", "fit": 1}, "method": "One abrupt interface between two stoichiometric slabs in vacuum, at 0 K, with the film strained to the substrate. Indices are on the axes of each space group's standard setting. Each crystal was relaxed beforehand in r²SCAN+rVV10 in VASP. The learned potential PET-MAD ranked its faces and endings, and with D3 chose the arrangement, and but for magnetic metals and some other magnets set the film's thinning and inner displacements and each slab's far face, which DFT holds as they are. r²SCAN+rVV10 in our DFT code (PAW, 480 eV, dipole correction) relaxed up to 6 Å on each side of the interface, and the same atoms of each slab alone, for up to three pairs of endings. The values are those of the pair with the highest work of separation less the cost of its two cuts, which is the potential's less what the bare slabs gain in DFT. Band edges are those of the unstrained bulk crystals in HSE06, plus any spin–orbit shift from r²SCAN in VASP, lined up by the atoms' potentials in each slab's middle, and followed to the interface along any field there.", "check_against_measurements": {"summary": "The barriers were compared with published measurements on 249 pairs, whatever face was measured and with a pair's two barriers related by its measured gap, and were 0.45 eV off for electrons and 0.53 for holes (root mean square), with the largest misses on wide gaps. Their differences between two substrates under one metal beat predicting none, though for electrons only narrowly without the gaps of over 5 eV, but those between two metals on one substrate didn't: they were 0.44 eV off against 0.38, though 70% of those measured at 0.2 eV or more had the right sign. The works were compared with those of 62 pairs, mostly from liquid drops on ceramics or glass and then raised by 28% (the median by which the solid metals' calculated surface energies exceed their liquids' measured surface tensions), and were 0.76 J/m² too high on average, most of all on nitrides, SiC and diamond, and their differences were worse than predicting none (1.04 against 0.54 J/m²). The dipole is unchecked. Where two metals' barriers were calculated to differ by 0.65 eV or more, the measured difference was typically a third of that, so a ranking of metals is the calculation's, and may not hold in real contacts. The 25 electron barriers that were calculated at 0.6 eV or less, with 1.5 eV or more for holes, were 0.5 eV too low on average. About a fifth of the library was added after this comparison: most of its magnets, ordered alloys and semimetals, every crystal of over 24 atoms, and those with Pr, Nd or a noble gas. Eleven electron barriers with those metals, seven of them Cr's, were then 0.77 eV off, or 0.43 without Cr on BN, which was 2.2 eV too low. Three more were stopped unfinished.", "properties": {"electron barrier": {"bar": "missed, with an error in a change of substrate of 0.63 eV, against a bar of 0.40 and 1.31 for predicting no change", "least_change_taken_as_resolved": "0.65 eV"}, "hole barrier": {"bar": "missed, with an error in a change of substrate of 0.80 eV, against a bar of 0.40 and 1.71 for predicting no change", "least_change_taken_as_resolved": "0.8 eV"}}, "failed": {"a barrier's change between two metals on one substrate": "an error of 0.44 eV, against a bar of 0.40 and 0.38 for predicting no change", "work of separation": "an error in a change of 1.04 J/m², against a bar of 0.45 and 0.54 for predicting no change"}}, "known_limit": "Against measurements of liquid metals on crystals with a gap, this method's works of separation did worse than predicting no change. They are those of ideal, clean faces, and can be many times the measured ones, above all on diamond, SiC and nitrides. Our DFT code often warns that a k-mesh, which is shifted off Γ, lacks the crystal's symmetry. For 107 bulk crystals with that warning, the HSE06 gaps were within 0.1 eV of VASP's. Its effect on the slabs is untested.", "warnings": ["Nothing tests how far the two crystals would react in time, or whether this interface could be grown. Other faces, endings or oxygen contents can give very different values."], "caution": "Some of these results are doubtful; see the notes after them.", "substrate": {"formula": "BaCu2O2", "space_group": "I4_1/amd", "lattice_lengths_A": [5.693, 5.693, 10.027], "face": "(001)", "cells_in_the_ending": 1, "outer_planes_before_relaxing": "Cu, BaO₂ at 1.3 Å, Cu₂ at 2.5 Å (the cut goes through a plane of Cu₂, and leaves it partly filled, with Cu)", "on_the_relaxed_bare_face": "each element's outermost atom lies at a depth of 0.0 Å for Ba, 0.1 Å for O and 0.1 Å for Cu", "hse06_gap_eV": 2.58, "r2scan_rvv10_gap_without_spin_orbit_coupling_eV": 1.58, "spin_orbit_coupling_included": true, "bare_ionisation_energy_eV": 4.02, "bare_electron_affinity_eV": 1.44}, "film": {"formula": "TiSi2", "space_group": "Fddd", "lattice_lengths_A": [4.777, 8.226, 8.508], "face": "(001)", "cells_in_the_ending": 1, "outer_planes_before_relaxing": "TiSi₂, TiSi₂ at 2.1 Å", "on_the_relaxed_bare_face": "each element's outermost atom lies at a depth of 0.0 Å for Si and 0.0 Å for Ti", "note": "The lattice lengths are the unstrained crystal's, and the bare levels the strained film's.", "bare_work_function_eV": 3.76}, "fit": "5 cells of TiSi₂(001) on 3 of BaCu₂O₂(001), with [010] along [110], in 97.2 Å² and 210 atoms; the film is strained by +1.1% and −2.1% in the plane and +0.3% along its normal", "values": {"electron_barrier_eV": 0.13, "hole_barrier_eV": 2.45, "work_of_separation_J_per_m2": 1.92, "shortest_distance_across_A": 1.86, "interface_dipole_eV": 2.19}, "standard_errors": {}, "definitions": {"electron_barrier_eV": "The substrate's conduction edge less the Fermi level.", "hole_barrier_eV": "The Fermi level less the substrate's valence edge.", "work_of_separation_J_per_m2": "The energy to part the interface into two relaxed slabs, with the film still strained.", "shortest_distance_across_A": "The shortest distance between an atom of the substrate and one of the film.", "interface_dipole_eV": "How far joining raises the film's levels against the substrate's, from where a common vacuum level puts them."}, "search": ["the learned potential PET-MAD, with D3's dispersion, relaxed 32 placings, and has a work of separation of 2.08 J/m² for this one", "BaCu₂O₂ ends, before relaxing and in one cell of its face, in Cu, BaO₂ at 1.3 Å, Cu₂ at 2.5 Å (the cut goes through a plane of Cu₂, and leaves it partly filled, with Cu)", "TiSi₂ ends, before relaxing and in one cell of its face, in TiSi₂, TiSi₂ at 2.1 Å"], "other_endings": [], "bonding": "shortest distance across 1.86 Å (Ti–O, the film's atom first); contacts within 1.17 times their covalent radii and 0.7 Å of both atoms' shortest: Ti–O 5.1 per nm² at 1.86–2.14 Å, Si–Cu 6.2 per nm² at 2.23–2.42 Å, Ti–Cu 3.1 per nm² at 2.66–2.82 Å, Si–Ba 3.1 per nm² at 2.96–3.07 Å", "structure": {"cell_A": [[5.693, 5.693, 0.0], [-11.385, 5.693, 0.0], [0.0, 0.0, 44.8]], "symbols": "Cu O Ba O Cu Cu O Ba O Cu Cu O Ba O Cu Cu O Ba O Cu Cu O Ba O Cu Cu O Ba O Cu Cu O Ba O Cu Cu O Ba O Cu Cu O Ba O Cu Cu O Ba O Cu Cu O Ba O Cu Cu O Ba O Cu Cu O Ba O Cu Cu O Ba O Cu Cu O Ba O Cu Cu O Ba O Cu Cu O Ba O Cu Cu O Ba O Cu Cu O Ba O Cu Cu O Ba O Cu Cu O Ba O Cu Cu O Ba O Cu Cu O Ba O Cu Cu O Ba O Cu Ti Si Si Ti Si Si Ti Si Si Ti Si Si Ti Si Si Ti Si Si Ti Si Si Ti Si Si Ti Si Si Ti Si Si Ti Si Si Ti Si Si Ti Si Si Ti Si Si Ti Si Si Ti Si Si Ti Si Si Ti Si Si Ti Si Si Ti Si Si Ti Si Si Ti Si Si Ti Si Si Ti Si Si Ti Si Si Ti Si Si Ti Si Si Ti Si Si Ti Si Si Ti Si Si", "substrate_atoms": 120, "positions_from_the_learned_potential_A": [[-5.71, 7.51, 7.01], [-5.73, 5.71, 6.98], [-2.85, 5.62, 6.95], [-2.85, 8.58, 7.36], [-1.5, 8.59, 8.56], [-4.21, 8.59, 8.56], [-5.7, 8.65, 9.63], [-5.7, 5.7, 9.59], [-8.54, 5.7, 9.67], [-2.85, 9.94, 10.81], [-2.85, 7.14, 10.82], [-2.85, 8.54, 12.02], [-5.69, 8.54, 12.13], [-5.69, 5.69, 12.23], [-4.27, 5.69, 13.38], [-1.42, 5.69, 13.38], [-2.85, 5.69, 14.53], [-2.85, 8.54, 14.64], [-0.0, 8.54, 14.74], [-5.69, 7.12, 15.89], [-5.69, 9.96, 15.89], [-5.69, 5.69, 17.04], [-2.85, 5.69, 17.14], [-2.85, 8.54, 17.25], [-1.42, 8.54, 18.4], [-4.27, 8.54, 18.4], [-5.69, 8.54, 19.55], [-5.69, 5.69, 19.65], [-8.54, 5.69, 19.75], [-8.5, 4.26, 20.87], [-2.82, 7.14, 20.86], [-2.79, 8.54, 22.04], [-5.6, 8.53, 22.18], [-5.68, 5.7, 22.42], [-4.45, 5.88, 23.77], [-1.85, 5.75, 23.72], [-3.18, 6.38, 24.97], [-2.13, 8.69, 24.56], [0.57, 8.14, 25.1], [-5.14, 10.51, 25.65], [-0.01, 1.82, 7.01], [-0.04, 0.02, 6.98], [-8.54, 5.62, 6.95], [2.84, 2.89, 7.36], [-7.19, 8.59, 8.56], [1.48, 2.89, 8.56], [-0.01, 2.95, 9.63], [-0.01, 0.01, 9.59], [2.84, 5.7, 9.67], [2.84, 4.25, 10.81], [-8.54, 7.14, 10.82], [2.85, 2.85, 12.02], [0.0, 2.85, 12.13], [5.69, 5.69, 12.23], [-9.96, 5.69, 13.38], [-7.12, 5.69, 13.38], [-8.54, 5.69, 14.53], [2.85, 2.85, 14.64], [-5.69, 8.54, 14.74], [0.0, 1.42, 15.89], [0.0, 4.27, 15.89], [0.0, 0.0, 17.04], [-8.54, 5.69, 17.14], [2.85, 2.85, 17.25], [-7.12, 8.54, 18.4], [1.42, 2.85, 18.4], [0.0, 2.85, 19.55], [0.0, 0.0, 19.65], [2.85, 5.69, 19.75], [2.89, 4.24, 20.85], [-8.49, 7.12, 20.85], [-8.44, 8.5, 21.99], [-0.08, 2.83, 22.07], [-11.06, 5.69, 22.32], [-9.76, 5.63, 23.61], [-7.04, 5.82, 23.65], [-8.4, 5.73, 24.89], [2.43, 2.95, 24.49], [-6.89, 9.77, 25.32], [0.03, 5.25, 25.4], [-0.01, 7.51, 7.01], [-0.04, 5.71, 6.98], [2.85, 5.62, 6.95], [-2.85, 2.89, 7.36], [-1.5, 2.9, 8.56], [-4.21, 2.89, 8.56], [-5.7, 2.95, 9.63], [-0.01, 5.7, 9.59], [-2.85, 5.7, 9.67], [-2.85, 4.25, 10.81], [-2.85, 1.44, 10.82], [-2.85, 2.85, 12.02], [0.0, 8.54, 12.13], [-0.0, 5.69, 12.23], [1.42, 5.69, 13.38], [4.27, 5.69, 13.38], [2.85, 5.69, 14.53], [-2.85, 2.85, 14.64], [-0.0, 2.85, 14.74], [0.0, 7.12, 15.89], [-5.69, 4.27, 15.89], [0.0, 5.69, 17.04], [2.85, 5.69, 17.14], [-2.85, 2.85, 17.25], [-1.42, 2.85, 18.4], [-4.27, 2.85, 18.4], [-5.69, 2.85, 19.55], [0.0, 5.69, 19.65], [-2.85, 5.69, 19.75], [-2.85, 4.23, 20.8], [2.86, 7.1, 20.88], [-2.84, 2.86, 22.0], [-5.53, 2.96, 22.1], [-0.66, 5.63, 22.31], [1.0, 5.61, 23.01], [4.25, 5.51, 22.83], [2.64, 5.44, 23.67], [-2.59, 2.08, 24.47], [-0.24, 3.23, 25.14], [-4.62, 4.25, 25.62], [-0.98, 0.91, 37.85], [-5.81, 9.62, 37.83], [-9.83, 5.87, 37.83], [4.14, 4.33, 35.74], [-4.6, 9.24, 35.72], [0.35, 0.56, 35.72], [-4.97, 10.59, 33.61], [-8.74, 6.81, 33.61], [-6.9, 8.68, 33.61], [1.29, 1.48, 31.51], [5.06, 5.23, 31.51], [-3.61, 10.25, 31.53], [-0.97, 0.9, 29.44], [-5.86, 9.68, 29.36], [-9.71, 5.82, 29.35], [-8.46, 5.55, 27.01], [-4.44, 9.01, 27.24], [0.41, 0.68, 27.32], [-4.4, 4.33, 37.85], [2.16, 7.34, 37.83], [-1.86, 3.59, 37.83], [0.72, 7.74, 35.74], [-2.32, 1.27, 35.72], [-3.07, 3.97, 35.72], [-2.69, 2.62, 33.61], [-0.77, 4.53, 33.61], [1.07, 6.4, 33.61], [-2.13, 4.89, 31.49], [-4.06, 2.99, 31.49], [-1.34, 2.27, 31.51], [-4.43, 4.31, 29.34], [2.04, 7.41, 29.38], [-1.73, 3.53, 29.38], [-0.37, 3.2, 27.03], [-2.33, 1.29, 27.42], [-2.93, 3.91, 27.3], [0.15, 5.47, 37.85], [1.03, 2.79, 37.83], [2.7, 4.73, 37.83], [-0.42, 3.19, 35.74], [2.24, 2.4, 35.72], [1.48, 5.11, 35.72], [1.86, 3.76, 33.61], [3.79, 5.67, 33.61], [-0.07, 1.84, 33.61], [2.43, 6.04, 31.5], [0.5, 4.13, 31.52], [3.21, 3.41, 31.51], [0.17, 5.47, 29.39], [0.89, 2.87, 29.43], [2.81, 4.69, 29.39], [4.18, 4.31, 27.12], [2.2, 2.5, 27.48], [1.61, 5.14, 27.24], [-7.82, 7.74, 37.85], [-6.94, 5.06, 37.83], [-5.27, 7.01, 37.83], [-8.39, 5.46, 35.74], [-5.73, 4.68, 35.72], [-6.49, 7.39, 35.72], [-6.11, 6.03, 33.61], [-4.18, 7.94, 33.61], [-8.04, 4.12, 33.61], [-5.53, 8.3, 31.49], [-7.46, 6.4, 31.52], [-4.75, 5.66, 31.49], [-7.78, 7.76, 29.44], [-7.13, 5.14, 29.39], [-5.16, 6.91, 29.36], [-3.79, 6.47, 26.98], [-6.0, 4.86, 27.29], [-6.38, 7.35, 27.31], [-3.26, 8.88, 37.85], [-2.39, 6.2, 37.83], [-0.72, 8.15, 37.83], [-3.83, 6.6, 35.74], [-1.18, 5.82, 35.72], [-1.93, 8.53, 35.72], [-1.56, 7.17, 33.61], [-5.32, 3.39, 33.61], [-3.48, 5.26, 33.61], [-6.69, 3.75, 31.5], [-2.91, 7.5, 31.52], [-0.19, 6.81, 31.51], [-3.28, 8.88, 29.47], [-2.53, 6.25, 29.35], [-0.58, 8.07, 29.41], [0.64, 7.7, 27.0], [-1.23, 5.85, 27.29], [-1.93, 8.46, 27.49]], "relaxed_positions_A": [[-5.71, 7.51, 7.01], [-5.73, 5.71, 6.98], [-2.85, 5.62, 6.95], [-2.85, 8.58, 7.36], [-1.5, 8.59, 8.56], [-4.21, 8.59, 8.56], [-5.7, 8.65, 9.63], [-5.7, 5.7, 9.59], [-8.54, 5.7, 9.67], [-2.85, 9.94, 10.81], [-2.85, 7.14, 10.82], [-2.85, 8.54, 12.02], [-5.69, 8.54, 12.13], [-5.69, 5.69, 12.23], [-4.27, 5.69, 13.38], [-1.42, 5.69, 13.38], [-2.85, 5.69, 14.53], [-2.85, 8.54, 14.64], [0.0, 8.54, 14.74], [-5.69, 7.12, 15.89], [-5.69, 9.96, 15.89], [-5.69, 5.69, 17.04], [-2.85, 5.69, 17.14], [-2.85, 8.54, 17.25], [-1.42, 8.54, 18.4], [-4.27, 8.54, 18.4], [-5.69, 8.54, 19.55], [-5.69, 5.69, 19.65], [-8.54, 5.69, 19.75], [-8.51, 4.26, 20.86], [-2.83, 7.14, 20.86], [-2.81, 8.55, 22.02], [-5.59, 8.54, 22.24], [-5.72, 5.71, 22.39], [-4.47, 5.87, 23.74], [-1.83, 5.79, 23.67], [-3.16, 6.38, 24.9], [-2.17, 8.74, 24.55], [0.51, 8.1, 25.03], [-5.11, 10.5, 25.67], [-0.01, 1.82, 7.01], [-0.04, 0.02, 6.98], [-8.54, 5.62, 6.95], [2.84, 2.89, 7.36], [-7.19, 8.59, 8.56], [1.48, 2.89, 8.56], [-0.01, 2.95, 9.63], [-0.01, 0.01, 9.59], [2.84, 5.7, 9.67], [2.84, 4.25, 10.81], [-8.54, 7.14, 10.82], [2.85, 2.85, 12.02], [0.0, 2.85, 12.13], [5.69, 5.69, 12.23], [-9.96, 5.69, 13.38], [-7.12, 5.69, 13.38], [-8.54, 5.69, 14.53], [2.85, 2.85, 14.64], [-5.69, 8.54, 14.74], [0.0, 1.42, 15.89], [0.0, 4.27, 15.89], [0.0, 0.0, 17.04], [-8.54, 5.69, 17.14], [2.85, 2.85, 17.25], [-7.12, 8.54, 18.4], [1.42, 2.85, 18.4], [0.0, 2.85, 19.55], [0.0, 0.0, 19.65], [2.85, 5.69, 19.75], [2.89, 4.23, 20.83], [-8.49, 7.11, 20.86], [-8.43, 8.51, 21.97], [-0.07, 2.83, 22.1], [-11.07, 5.68, 22.3], [-9.79, 5.66, 23.61], [-7.07, 5.84, 23.62], [-8.43, 5.77, 24.86], [2.44, 3.0, 24.49], [-6.88, 9.81, 25.29], [0.05, 5.26, 25.39], [-0.01, 7.51, 7.01], [-0.04, 5.71, 6.98], [2.85, 5.62, 6.95], [-2.85, 2.89, 7.36], [-1.5, 2.9, 8.56], [-4.21, 2.89, 8.56], [-5.7, 2.95, 9.63], [-0.01, 5.7, 9.59], [-2.85, 5.7, 9.67], [-2.85, 4.25, 10.81], [-2.85, 1.44, 10.82], [-2.85, 2.85, 12.02], [0.0, 8.54, 12.13], [0.0, 5.69, 12.23], [1.42, 5.69, 13.38], [4.27, 5.69, 13.38], [2.85, 5.69, 14.53], [-2.85, 2.85, 14.64], [0.0, 2.85, 14.74], [0.0, 7.12, 15.89], [-5.69, 4.27, 15.89], [0.0, 5.69, 17.04], [2.85, 5.69, 17.14], [-2.85, 2.85, 17.25], [-1.42, 2.85, 18.4], [-4.27, 2.85, 18.4], [-5.69, 2.85, 19.55], [0.0, 5.69, 19.65], [-2.85, 5.69, 19.75], [-2.84, 4.25, 20.83], [2.86, 7.12, 20.86], [-2.83, 2.86, 21.98], [-5.52, 2.94, 22.14], [-0.66, 5.63, 22.25], [0.99, 5.63, 22.98], [4.27, 5.53, 22.83], [2.63, 5.48, 23.61], [-2.6, 2.12, 24.48], [-0.24, 3.24, 25.1], [-4.67, 4.21, 25.56], [-0.99, 0.91, 37.92], [-5.81, 9.61, 37.89], [-9.83, 5.87, 37.9], [4.13, 4.32, 35.81], [-4.6, 9.23, 35.79], [0.34, 0.55, 35.78], [-4.97, 10.58, 33.68], [-8.74, 6.8, 33.68], [-6.9, 8.67, 33.68], [1.29, 1.47, 31.54], [5.07, 5.22, 31.57], [-3.63, 10.24, 31.58], [-0.97, 0.89, 29.5], [-5.84, 9.66, 29.37], [-9.72, 5.83, 29.36], [-8.45, 5.62, 27.0], [-4.39, 8.98, 27.21], [0.35, 0.69, 27.33], [-4.4, 4.32, 37.92], [2.16, 7.33, 37.89], [-1.86, 3.59, 37.9], [0.72, 7.73, 35.81], [-2.32, 1.26, 35.79], [-3.07, 3.97, 35.78], [-2.7, 2.61, 33.68], [-0.77, 4.52, 33.68], [1.07, 6.39, 33.68], [-2.13, 4.89, 31.53], [-4.05, 2.97, 31.55], [-1.35, 2.26, 31.57], [-4.43, 4.31, 29.4], [2.04, 7.39, 29.38], [-1.74, 3.52, 29.38], [-0.37, 3.18, 27.0], [-2.27, 1.25, 27.4], [-3.0, 3.88, 27.29], [0.15, 5.46, 37.92], [1.02, 2.78, 37.89], [2.69, 4.73, 37.9], [-0.42, 3.18, 35.81], [2.23, 2.4, 35.79], [1.48, 5.11, 35.78], [1.86, 3.75, 33.68], [3.79, 5.66, 33.68], [-0.07, 1.84, 33.68], [2.43, 6.04, 31.55], [0.51, 4.12, 31.57], [3.2, 3.41, 31.57], [0.17, 5.46, 29.43], [0.89, 2.86, 29.45], [2.8, 4.68, 29.41], [4.18, 4.31, 27.11], [2.22, 2.47, 27.49], [1.58, 5.16, 27.24], [-7.82, 7.74, 37.92], [-6.95, 5.06, 37.89], [-5.28, 7.0, 37.9], [-8.39, 5.46, 35.81], [-5.74, 4.67, 35.79], [-6.49, 7.38, 35.78], [-6.11, 6.03, 33.68], [-4.18, 7.94, 33.68], [-8.04, 4.12, 33.68], [-5.54, 8.3, 31.53], [-7.45, 6.39, 31.58], [-4.76, 5.66, 31.54], [-7.77, 7.76, 29.5], [-7.11, 5.13, 29.41], [-5.16, 6.91, 29.38], [-3.77, 6.43, 26.89], [-5.93, 4.86, 27.28], [-6.41, 7.36, 27.33], [-3.26, 8.87, 37.92], [-2.39, 6.2, 37.89], [-0.72, 8.14, 37.9], [-3.84, 6.6, 35.81], [-1.18, 5.81, 35.79], [-1.93, 8.52, 35.78], [-1.56, 7.16, 33.68], [-5.32, 3.38, 33.68], [-3.49, 5.25, 33.68], [-6.69, 3.74, 31.54], [-2.9, 7.5, 31.57], [-0.2, 6.8, 31.56], [-3.26, 8.88, 29.5], [-2.52, 6.23, 29.35], [-0.59, 8.06, 29.43], [0.59, 7.68, 26.95], [-1.2, 5.78, 27.3], [-1.93, 8.44, 27.48]], "largest_force_eV_per_A": 0.032}, "notes_on_the_results": {"warnings": ["The slab of BaCu₂O₂ carries a field, by which its levels are put 0.32 eV lower at the interface than in its middle. The values are less sure for that.", "BaCu₂O₂'s bare levels, and so the dipole, are those of its partly filled plane, and may be far from a real surface's. So may the line-up, where the crystals hardly bond.", "The joined cell has rearranged, moving an atom of O in BaCu₂O₂ by 1.8 Å, and another search could end elsewhere.", "Alone, the slab of BaCu₂O₂ has rearranged, moving an atom of Cu by 1.8 Å. Its bare levels are that slab's, and the work is measured against it."]}, "run_times": ["structure search with the learned potential PET-MAD and D3 (210 atoms): 479 s on 16 vCPUs (AMD EPYC).", "r²SCAN+rVV10 potentials and edges of a bulk crystal in our DFT code (10 atoms): 6 s on 16 vCPUs (AMD EPYC).", "HSE06 band edges of a bulk crystal in our DFT code (10 atoms): 7 s on 16 vCPUs (AMD EPYC).", "r²SCAN+rVV10 relaxation of a slab in our DFT code, 3 runs (90 to 210 atoms): 52 to 1,234 s each on 16 vCPUs (AMD EPYC, Intel Xeon).", "r²SCAN+rVV10 single point of a slab in our DFT code (210 atoms): 462 s on 60 vCPUs (Intel Xeon).", "r²SCAN+rVV10 single point of a slab in our DFT code, 2 runs (90 to 120 atoms): 30 to 412 s each on 16 vCPUs (AMD EPYC, Intel Xeon)."]}